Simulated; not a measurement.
{"series": "Adsorption of compounds of Al on β-Si₃N₄(0001) with 6.0 OH and 6.0 NH per nm², beyond DFT", "what_changes": "the ligands", "about": "These values are gathered from the members' own records, and the series may have further members that aren't given here. A pair of members is compared in the methods that have both. The methods disagree on it if two put it in opposite orders, each by more than any stated margin, and it's otherwise too close to tell if one is within that margin. Signs are counted likewise. A percentage is null where the mean size is within the margin. Agreement between methods doesn't show that they're right.", "quantities": [{"quantity": "adsorption energy, in eV", "methods_and_checks": ["Plane-wave PAW DFT, with one adsorbate in a periodic slab's cell. A learned potential proposed the poses, r²SCAN+rVV10 relaxed the best, and the other functionals took its lowest structure, which they relaxed again on metals and left as it was elsewhere, so another form may be lower in them. Each value is for the lowest structure found in which the adsorbate stays whole, counted from the clean slab and the free adsorbate, and is negative for binding. A member that reacted in every start, or in effect in its lowest structure, is missing. Reactions weren't searched for and no barrier was calculated, so a member with no remark on a lower product may be only metastable too. Members can also differ in their cell, as each one's coverage shows, and unlike surfaces in their slab's thickness and in how fully they're ended. The methods beyond DFT are single points on r²SCAN+rVV10's structures. The RPA takes the whole slab and PBEsol's orbitals, and rSE adds renormalised single excitations. A CCSD(T)-corrected value is RPA+rSE's on the slab, or failing that r²SCAN+rVV10's, plus CCSD(T)'s difference from it on a capped cluster."], "members": [{"member": "AlCl3", "note": "0.7 per nm²; Al bonded to the surface's O at 1.75 Å, hydrogen-bonded, with 1 O–H bond of the slab opened; counted from a metastable form of the clean slab; counted from the monomer, though its vapour can be largely dimers; in r²SCAN+rVV10 its class is unchecked against measurements; in CCSD(T) its class is unchecked against measurements", "CCSD(T)-corrected": -2.06, "RPA+rSE": -2.09, "RPA": -2.03, "r²SCAN+rVV10": -2.22, "rev-vdW-DF2": -1.98, "RPBE-D3": -1.89, "HSE06-D3": -2.3, "ωB97M-V": -2.25}, {"member": "AlMe2Cl", "note": "0.7 per nm²; Al bonded to the surface's O at 1.82 Å, hydrogen-bonded, with 1 O–H bond of the slab opened; counted from a metastable form of the clean slab; counted from the monomer, though its vapour can be largely dimers; in r²SCAN+rVV10 its class is unchecked against measurements; in CCSD(T) its class is unchecked against measurements", "CCSD(T)-corrected": -1.46, "RPA+rSE": -1.52, "RPA": -1.37, "r²SCAN+rVV10": -1.6, "rev-vdW-DF2": -1.42, "RPBE-D3": -1.32, "HSE06-D3": -1.65, "ωB97M-V": -1.57}, {"member": "AlMe3", "note": "0.7 per nm²; Al bonded to the surface's O at 1.97 Å; counted from a metastable form of the clean slab; counted from the monomer, though its vapour can be largely dimers; in r²SCAN+rVV10 its class is unchecked against measurements; in CCSD(T) its class is unchecked against measurements", "CCSD(T)-corrected": -1.03, "RPA+rSE": -1.05, "RPA": -0.95, "r²SCAN+rVV10": -1.18, "rev-vdW-DF2": -0.98, "RPBE-D3": -0.94, "HSE06-D3": -1.2, "ωB97M-V": -1.18}], "agreement": {"margin": 0.05, "all methods": {"on_each_member's_sign": {"agree": 3, "disagree": 0}, "on_each_pair's_order": {"agree": 3, "disagree": 0}}, "RPA+rSE against CCSD(T)-corrected": {"on_each_member's_sign": {"agree": 3, "disagree": 0}, "on_each_pair's_order": {"agree": 3, "disagree": 0}, "mean_difference": -0.0367, "mean_absolute_difference_as_percent_of_the_mean_size": 2.4, "mean_absolute_difference_in_changes_between_members_as_percent_of_their_mean_size": 3.9}, "RPA against CCSD(T)-corrected": {"on_each_member's_sign": {"agree": 3, "disagree": 0}, "on_each_pair's_order": {"agree": 3, "disagree": 0}, "mean_difference": 0.0667, "mean_absolute_difference_as_percent_of_the_mean_size": 4.4, "mean_absolute_difference_in_changes_between_members_as_percent_of_their_mean_size": 5.8}, "r²SCAN+rVV10 against CCSD(T)-corrected": {"on_each_member's_sign": {"agree": 3, "disagree": 0}, "on_each_pair's_order": {"agree": 3, "disagree": 0}, "mean_difference": -0.15, "mean_absolute_difference_as_percent_of_the_mean_size": 9.9, "mean_absolute_difference_in_changes_between_members_as_percent_of_their_mean_size": 1.9}, "rev-vdW-DF2 against CCSD(T)-corrected": {"on_each_member's_sign": {"agree": 3, "disagree": 0}, "on_each_pair's_order": {"agree": 3, "disagree": 0}, "mean_difference": 0.0567, "mean_absolute_difference_as_percent_of_the_mean_size": 3.7, "mean_absolute_difference_in_changes_between_members_as_percent_of_their_mean_size": 3.9}, "RPBE-D3 against CCSD(T)-corrected": {"on_each_member's_sign": {"agree": 3, "disagree": 0}, "on_each_pair's_order": {"agree": 3, "disagree": 0}, "mean_difference": 0.133, "mean_absolute_difference_as_percent_of_the_mean_size": 8.8, "mean_absolute_difference_in_changes_between_members_as_percent_of_their_mean_size": 7.8}, "HSE06-D3 against CCSD(T)-corrected": {"on_each_member's_sign": {"agree": 3, "disagree": 0}, "on_each_pair's_order": {"agree": 3, "disagree": 0}, "mean_difference": -0.2, "mean_absolute_difference_as_percent_of_the_mean_size": 13.2, "mean_absolute_difference_in_changes_between_members_as_percent_of_their_mean_size": 6.8}, "ωB97M-V against CCSD(T)-corrected": {"on_each_member's_sign": {"agree": 3, "disagree": 0}, "on_each_pair's_order": {"agree": 3, "disagree": 0}, "mean_difference": -0.15, "mean_absolute_difference_as_percent_of_the_mean_size": 9.9, "mean_absolute_difference_in_changes_between_members_as_percent_of_their_mean_size": 7.8}}}]}